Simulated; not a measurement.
{"series": "Defects between the sites in β-Si3N4, at the charge -1", "what_changes": "the guest", "about": "These values are gathered from the members' own records, and the series may have further members that aren't given here. A pair of members is compared in the methods that have both. The methods disagree on it if two put it in opposite orders, each by more than any stated margin, and it's otherwise too close to tell if one is within that margin. Signs are counted likewise. A percentage is null where the mean size is within the margin. Agreement between methods doesn't show that they're right.", "quantities": [{"quantity": "the relaxation volume with the Fermi level tied to the valence band's edge, in Å³", "methods_and_checks": ["Plane-wave PAW DFT, from supercells' stresses, with each method on its own lattice. Against measurements, and as a share of their mean size, HSE06 missed the volumes of 12 dopants in Si, Ge, GaAs and diamond by 20% on average, the pressure shifts of 16 levels in Si, Ge, GaAs and InP by 19%, and the traceless dipoles of 6 defects in Si and diamond by 26%, with every clear sign right. Most of those levels' shifts are largely the band's own. No other host was checked, and so no oxide or nitride."], "members": [{"member": "an interstitial Ag", "HSE06": 5.1, "DD-r²SCAN": 5.2, "r²SCAN": 5.5}, {"member": "an interstitial Au", "HSE06": 5.1, "DD-r²SCAN": 5.3, "r²SCAN": 5.5}, {"member": "an interstitial C", "note": "At the charge -1 the added C has taken a site of N, and the atom between the sites is the N that it ousted."}, {"member": "an interstitial H", "HSE06": 4.2, "DD-r²SCAN": 4.2, "r²SCAN": 4.4}, {"member": "an interstitial Ir", "r²SCAN": 5.2}, {"member": "an interstitial N", "HSE06": 7.5, "DD-r²SCAN": 7.3, "r²SCAN": 7.5}, {"member": "an interstitial Rh", "HSE06": 2.5, "DD-r²SCAN": 2.6, "r²SCAN": 2.9}]}]}